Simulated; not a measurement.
{"formula": "CsBaPTe4", "space_group": "P2_1/m", "property": "orbital make-up of the electronic states", "method": {"name": "r²SCAN+rVV10, with Löwdin's projections of the states", "program": "our DFT code", "known_error": "In our tests on 61 crystals, our DFT code and VASP agreed within 0.05 eV on a centre and 1 point on a share nine times in ten, but another choice of orbitals often changes a share by 10 to 60% of itself, and typically moves a centre by 0.1 eV, or by 0.3 for an early metal's d and 0.7 for a metal's p."}, "notes": ["Our DFT code projects the states on free atoms' orbitals, made orthogonal by Löwdin's method, and our own script averages over energy, so counts and shares are approximate.", "A shell's centre is the mean energy of the middle 80% of its filled states, over all its element's atoms, and its marks are the means around their 10% and 90% points. Its count includes its share of the bonds, so a formally empty shell has one too.", "Energies are from the valence-band top, and states are counted down to −17 eV. A shell may have gaps between its marks, so its centre is a mean and needn't be a level. Weight in a distant band can pull a mark far out, and the centre too.", "The shares of the highest filled and the lowest empty state are means over any states that are degenerate with them. Those within 0.3 eV can differ, since a flatter band nearby can outweigh that state.", "The rest of the states lies in shells that aren't named, such as most elements' outer s, or in no orbital, as between the atoms. Most metals' empty p shells aren't projected on, so their neighbours' counts and shares take in part of that weight.", "The empty d shell of Ba is projected on for the shares, and not for the counts.", "The empty d shell of Cs isn't projected on, so the other atoms' shares take in part of that weight.", "The d shell of Ba is wide enough to take in part of the neighbours' states, so its weight in the filled states can be too high.", "These states are calculated without spin–orbit coupling, which would split Ba 5p, Cs 5p and Te 5p."], "caution": "The crystal's structure or ground state is in some doubt; see the notes after the results.", "values": {"filled_shells": {"Cs 5p": {"electrons_per_atom": 6.0, "centre_eV": -8.57, "lower_mark_eV": -8.7, "upper_mark_eV": -8.3}, "Ba 5p": {"electrons_per_atom": 6.0, "centre_eV": -13.09, "lower_mark_eV": -13.3, "upper_mark_eV": -12.7}, "P 3p": {"electrons_per_atom": 3.2, "centre_eV": -5.63, "lower_mark_eV": -10.8, "upper_mark_eV": -3.9}, "Te 5s": {"electrons_per_atom": 1.9, "centre_eV": -10.33, "lower_mark_eV": -12.4, "upper_mark_eV": -6.5}, "Te 5p": {"electrons_per_atom": 4.6, "centre_eV": -1.79, "lower_mark_eV": -4.9, "upper_mark_eV": -0.5}}, "shares_within_0.3_eV_of_the_valence_band_top_percent": {"Te 5p": 94, "Ba 5d": 3, "P 3p": 1, "the rest": 2}, "shares_within_0.3_eV_of_the_conduction_band_bottom_percent": {"Te 5p": 59, "Ba 5d": 5, "P 3p": 2, "Te 5s": 1, "the rest": 33}, "shares_of_the_highest_filled_state_percent": {"Te 5p": 97, "Ba 5d": 1, "the rest": 2}, "shares_of_the_lowest_empty_state_percent": {"Te 5p": 58, "Ba 5d": 5, "P 3p": 1, "Te 5s": 1, "the rest": 36}}, "structure": {"cell": {"a": 7.277, "b": 7.689, "c": 10.594, "beta": 109.81}, "sites": [["Cs", "2e", 0.1875, 0.25, 0.4108], ["Ba", "2e", 0.2905, 0.25, 0.9637], ["P", "2e", 0.6749, 0.25, 0.7898], ["Te", "2e", 0.8418, 0.25, 0.0357], ["Te", "2e", 0.9008, 0.25, 0.6652], ["Te", "4f", 0.4649, -0.0083, 0.7394]], "relaxed_in": "r²SCAN+rVV10", "starting_structure": "a guess, made by putting other elements into a known structure and scaling its cell"}, "ground_state": {"method": "r²SCAN+rVV10", "program": "our DFT code", "energy_above_hull_meV_per_atom": 60, "magnetic_order": "none"}, "notes_on_the_results": {"notes": ["The highest energy at which Cs 5p holds most of the states is −8.42 eV, with no empty range between that and the next filled states. The highest energy at which Ba 5p holds most of the states is −12.92 eV, and the next band begins 1.85 eV above that.", "The remaining notes are on the crystal's structure and ground state.", "In r²SCAN+rVV10, a gap as narrow as this crystal's is often half the real one, or less."]}, "run_times": {"this_property": ["Our DFT code, r²SCAN+rVV10 single point with density of states, 2 runs (14 atoms, 60 k-points, 384-point k-mesh for the density of states): 85 s to 1.8 min each on 16 vCPUs (Intel Xeon).", "Of these, the runs added for the analysis of the shells (methods run: r²SCAN+rVV10) used 23 vCPU-minutes.", "Of these, the runs added for the analysis of the band edges (methods run: r²SCAN+rVV10) used 28 vCPU-minutes.", "A calculation may also rest on runs that weren't added for it."]}}